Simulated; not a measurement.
{"formula": "Al2GeO4", "space_group": "Ama2", "property": "dielectric response", "method": {"name": "r²SCAN perturbation theory, at 0 K", "program": "dft", "known_error": "In our tests against measurements, in r²SCAN, electronic permittivities of main-group and closed-shell compounds were typically 4% too high (65 crystals), and static ones under 20 were 4% off (85, mostly measured at room temperature)."}, "notes": ["The indices and the reflectance, at normal incidence, hold well below the gap and above the vibrations, and the polarisability is by Clausius and Mossotti's relation. A single permittivity is a mean over directions, and the single index and the reflectance follow from the mean electronic permittivity. The principal indices are listed lowest first, and the birefringence is their spread.", "Tensors have x along a and y in the plane of a and b, and a Born tensor is that of the atom at its site's listed position, with a row for each direction of the field. An element's sites are numbered in the structure's order.", "The listed frequencies are harmonic, at Γ and transverse, with each degenerate set given once. Stability away from Γ wasn't calculated.", "The static permittivity is for a cell that keeps its shape, so it leaves out any part from a piezoelectric strain.", "The remaining notes are on the crystal's structure and ground state.", "The gap in r²SCAN is typically 20 to 30% too narrow, by our tests."], "values": {"static_permittivity": 7.46, "electronic_permittivity": 3.11, "ionic_permittivity": 4.35, "refractive_index": 1.76, "principal_refractive_indices": [1.703, 1.773, 1.816], "birefringence": 0.114, "reflectance_below_the_gap": 0.076, "electronic_polarisability_Å3_per_formula_unit": 9.5, "static_permittivity_tensor": [[8.9, 0, 0], [0, 5.14, 0], [0, 0, 8.35]], "electronic_permittivity_tensor": [[3.14, 0, 0], [0, 2.9, 0], [0, 0, 3.3]], "born_charges_e": [{"site": "Al", "mean": 2.73, "tensor": [[2.65, -0.12, -0.26], [-0.15, 2.69, 0.09], [0.21, -0.05, 2.84]]}, {"site": "Ge", "mean": 2.41, "tensor": [[2.63, 0, 0], [0, 2.07, 0.23], [0, 0.13, 2.53]]}, {"site": "O1", "mean": -1.93, "tensor": [[-1.7, -0.41, 0], [-0.55, -2.34, 0], [0, 0, -1.76]]}, {"site": "O2", "mean": -1.98, "tensor": [[-2.05, 0, 0], [0, -1.4, 0.37], [0, 0.67, -2.48]]}, {"site": "O3", "mean": -1.98, "tensor": [[-2.09, 1.05, 0.3], [0.73, -1.85, 0.04], [0.39, -0.21, -1.99]]}], "infrared_active_frequencies_cm-1": [65, 124, 137, 161, 177, 208, 230, 271, 301, 325, 330, 349, 373, 387, 433, 442, 451, 499, 544, 577, 579, 606, 654, 695, 724, 747, 770, 786, 1012, 1022], "permittivity_that_each_adds": [0.0, 0.12, 0.33, 0.01, 1.03, 0.34, 0.03, 0.0, 0.04, 0.23, 0.03, 0.21, 0.02, 0.01, 0.08, 0.15, 0.13, 0.2, 0.39, 0.0, 0.01, 0.36, 0.11, 0.02, 0.05, 0.09, 0.12, 0.13, 0.01, 0.1], "other_optical_frequencies_cm-1": [145, 174, 217, 289, 331, 515, 640, 741, 795], "highest_polar_longitudinal_frequency_cm-1": 1088}, "structure": {"cell": {"a": 8.102, "b": 9.571, "c": 4.963}, "sites": [["Al", "8c", 0.0522, 0.1677, 0], ["Ge", "4b", 0.25, 0.0825, 0.4914], ["O", "4a", 0, 0, 0.0708], ["O", "4b", 0.25, 0.1882, 0.1622], ["O", "8c", 0.0763, 0.2042, 0.6511]], "relaxed_in": "r²SCAN", "starting_structure": "a guess, made by putting other elements into another crystal's structure, and relaxing or resizing it with learned potentials"}, "ground_state": {"method": "r²SCAN", "program": "dft", "energy_above_hull_meV_per_atom": 139, "magnetic_order": "none"}, "notes_on_the_results": {"notes": ["Of the 4.35 that the ions add to the mean permittivity, 1.03 comes from the vibration at 177 cm⁻¹ (kinetic energy 60% O and 35% Ge), 0.39 from that at 544 cm⁻¹ (53% O and 47% Al) and 0.36 from that at 606 cm⁻¹ (56% Al and 44% O). The lowest vibration that adds 0.1 or more is at 124 cm⁻¹ (57% Ge and 38% O), and adds 0.12. The polar vibrations' mean frequency, weighted by what each adds and taken over inverse squares, is 236 cm⁻¹.", "The lowest optical vibration's kinetic energy is 54% O and 38% Al, and the highest one's 80% O and 20% Al."]}, "run_times": {"this_property": ["r²SCAN DFPT Γ-point phonons, permittivity and Born charges with their ground state (14 atoms, 48 k-points, further k-points of its own for the field's response): 27 s on 16 vCPUs (AMD EPYC)."]}}